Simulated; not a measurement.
{"formula": "LiTl2GdCl6", "space_group": "P-1", "property": "Bader charges", "method": {"name": "r²SCAN+rVV10, with Bader's analysis of the density", "program": "our DFT code", "known_error": "In our tests on over 100 crystals, our DFT code's and VASP's mean charges of an element differed by 0.01 e in the median, and by about 0.3 e at most, in perchlorates, where our DFT code's match a calculation with all the electrons."}, "notes": ["A Bader charge is not an oxidation state: in a salt it's usually smaller, and in an alloy it also counts how the atoms share the space.", "Our own script averages the atoms' charges, and gives any maximum of the density on a bond between two like atoms of a non-metal or metalloid to those atoms.", "The values leave out spin–orbit coupling.", "The remaining notes are on the crystal's structure and ground state.", "Without spin–orbit coupling, the gap in r²SCAN+rVV10 of a halide of Tl or Pb is typically about 10% too narrow.", "With spin–orbit coupling a gap in r²SCAN+rVV10 is usually too narrow, so it needn't be nearer the real one than the gap without.", "r²SCAN+rVV10 can choose the wrong magnetic order, or give one to a crystal that really has none."], "caution": "The crystal's structure or ground state is in some doubt; see the notes after the results.", "structure": {"cell": {"a": 7.249, "b": 7.247, "c": 7.092, "alpha": 119.07, "beta": 119, "gamma": 58.57}, "sites": [["Li", "1h", 0.5, 0.5, 0.5], ["Tl", "2i", 0.2461, 0.2538, 0.744], ["Gd", "1a", 0, 0, 0], ["Cl", "2i", 0.2003, 0.8009, 0.3154], ["Cl", "2i", 0.242, 0.2634, 0.2616], ["Cl", "2i", 0.3224, 0.6928, 0.8077]], "relaxed_in": "r²SCAN+rVV10", "starting_structure": "a guess, made by putting other elements into another crystal's structure, and relaxing or resizing it with learned potentials"}, "values": {"mean_charges_e": {"Li": 0.92, "Tl": 0.79, "Gd": 2.09, "Cl": -0.76}, "mean_basin_volumes_Å3": {"Li": 3.6, "Tl": 31.6, "Gd": 15.7, "Cl": 30.3}}, "ground_state": {"method": "r²SCAN+rVV10", "program": "our DFT code", "energy_above_hull_meV_per_atom": 29, "magnetic_order": "ferromagnetic", "kind_of_order_is_decided_in_this_method": false}, "notes_on_the_results": {"notes": ["The remaining notes are on the crystal's structure and ground state.", "The crystal's relaxation began in space group P-1 with 20 atoms in the primitive cell, and ended within 0.03 Å of a smaller cell in that group.", "The magnetic order is undecided, since the lowest states are too close to rank with confidence. The spins lie 7.1 Å or more apart and hardly couple, so they would be paramagnetic at all but the lowest temperatures."]}, "run_times": {"this_property": ["Our DFT code, r²SCAN+rVV10 single point with Bader charges (20 atoms, 75 k-points, spin-polarised): 2.3 min on 16 vCPUs (Intel Xeon)."]}}